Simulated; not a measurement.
{"series": "Wet etching of Si(OH)₂F–OSiH₃ by HF", "what_changes": "the number of explicit waters", "about": "These values are gathered from the members' own records, and the series may have further members that aren't given here. A pair of members is compared in the methods that have both. The methods disagree on it if two put it in opposite orders, each by more than any stated margin, and it's otherwise too close to tell if one is within that margin. Signs are counted likewise. A percentage is null where the mean size is within the margin. Agreement between methods doesn't show that they're right.", "quantities": [{"quantity": "the free-energy barrier at 25 °C, in kJ/mol, as the largest rise from the separate reactants, their complex or an intermediate", "methods_and_checks": ["Each cluster is a free molecule, whose name gives the bond that breaks after a dash, or as atoms 1 and 2 of its SMILES, and one step's rate isn't a film's etch rate. The functionals' values are def2-TZVPD single points by PySCF 2.15.1, in SMD water unless another continuum is named, on B3LYP-D4's structures, which a learned potential proposed, and with B3LYP-D4's vibrations. Any CCSD(T) is Psi4 1.11's DLPNO, with MP2's correction to the basis limit and ωB97M-V's solvation. The separate reactants are the cluster alone, and the etchant with its waters, each at 1 mol/L but for water, which is pure. Every method's barrier is along the path whose top is the lowest found by ωB97M-V, though it may start from a minimum beside that path, and every method's highest free energy is on that same path, which needn't be the lowest by the other methods. These calculations missed their check against measurements. ωB97M-V's barriers are 13 kJ/mol (17%) off on average for molecules in water, and order 49 of 53 clearly different pairs rightly, but its differences are about as far off as the measured ones are large. Against films' etch rates it's 27 kJ/mol (30%) off for Si, Ge and their compounds, and 44 (54%) too low for metals' oxides. It orders only 24 of 35 clear pairs of films rightly, and wrongly makes nitride faster than silica in dilute HF, and Ge slower than Si in H₂O₂."], "members": [{"member": "no further water molecules", "note": "Associative. Its record lists a doubt.", "ωB97M-V": 94.5, "PBE0-D3(BJ)": 92.6, "r²SCAN-D4": 84.7, "LC-ωPBE-D3(BJ)": 93.8, "CCSD(T)": 104.2, "ωB97M-V in C-PCM": 97.3}, {"member": "2 further water molecules", "note": "Associative.", "ωB97M-V": 46.2, "PBE0-D3(BJ)": 48.3, "r²SCAN-D4": 36.8, "LC-ωPBE-D3(BJ)": 50.9, "CCSD(T)": 58.1, "ωB97M-V in C-PCM": 56.6}, {"member": "3 further water molecules", "note": "Associative.", "ωB97M-V": 40.9, "PBE0-D3(BJ)": 45.0, "r²SCAN-D4": 37.7, "LC-ωPBE-D3(BJ)": 47.3, "CCSD(T)": 52.0, "ωB97M-V in C-PCM": 51.6}, {"member": "4 further water molecules", "note": "Associative.", "ωB97M-V": 38.6, "PBE0-D3(BJ)": 41.3, "r²SCAN-D4": 32.4, "LC-ωPBE-D3(BJ)": 42.6, "CCSD(T)": 48.7, "ωB97M-V in C-PCM": 49.6}, {"member": "6 further water molecules", "note": "Associative.", "ωB97M-V": 33.9, "PBE0-D3(BJ)": 39.8, "r²SCAN-D4": 32.4, "LC-ωPBE-D3(BJ)": 42.4, "ωB97M-V in C-PCM": 45.6}], "agreement": {"margin": 4.0, "all methods": {"on_each_member's_sign": {"agree": 5, "disagree": 0}, "on_each_pair's_order": {"agree": 7, "disagree": 0, "too_close_to_tell": 3}}, "PBE0-D3(BJ) against ωB97M-V": {"on_each_member's_sign": {"agree": 5, "disagree": 0}, "on_each_pair's_order": {"agree": 7, "disagree": 0, "too_close_to_tell": 3}, "mean_difference": 2.58, "mean_absolute_difference_as_percent_of_the_mean_size": 6.6, "mean_absolute_difference_in_changes_between_members_as_percent_of_their_mean_size": 13.7}, "r²SCAN-D4 against ωB97M-V": {"on_each_member's_sign": {"agree": 5, "disagree": 0}, "on_each_pair's_order": {"agree": 7, "disagree": 0, "too_close_to_tell": 3}, "mean_difference": -6.02, "mean_absolute_difference_as_percent_of_the_mean_size": 11.8, "mean_absolute_difference_in_changes_between_members_as_percent_of_their_mean_size": 17.7}, "LC-ωPBE-D3(BJ) against ωB97M-V": {"on_each_member's_sign": {"agree": 5, "disagree": 0}, "on_each_pair's_order": {"agree": 7, "disagree": 0, "too_close_to_tell": 3}, "mean_difference": 4.58, "mean_absolute_difference_as_percent_of_the_mean_size": 9.6, "mean_absolute_difference_in_changes_between_members_as_percent_of_their_mean_size": 16.1}, "ωB97M-V in C-PCM against ωB97M-V": {"on_each_member's_sign": {"agree": 5, "disagree": 0}, "on_each_pair's_order": {"agree": 8, "disagree": 0, "too_close_to_tell": 2}, "mean_difference": 9.32, "mean_absolute_difference_as_percent_of_the_mean_size": 18.3, "mean_absolute_difference_in_changes_between_members_as_percent_of_their_mean_size": 14.3}, "CCSD(T) against ωB97M-V": {"on_each_member's_sign": {"agree": 4, "disagree": 0}, "on_each_pair's_order": {"agree": 5, "disagree": 0, "too_close_to_tell": 1}, "mean_difference": 10.7, "mean_absolute_difference_as_percent_of_the_mean_size": 19.4, "mean_absolute_difference_in_changes_between_members_as_percent_of_their_mean_size": 4.4}}}, {"quantity": "the path's highest free energy above the separate reactants at 25 °C, in kJ/mol", "methods_and_checks": ["Each cluster is a free molecule, whose name gives the bond that breaks after a dash, or as atoms 1 and 2 of its SMILES, and one step's rate isn't a film's etch rate. The functionals' values are def2-TZVPD single points by PySCF 2.15.1, in SMD water unless another continuum is named, on B3LYP-D4's structures, which a learned potential proposed, and with B3LYP-D4's vibrations. Any CCSD(T) is Psi4 1.11's DLPNO, with MP2's correction to the basis limit and ωB97M-V's solvation. The separate reactants are the cluster alone, and the etchant with its waters, each at 1 mol/L but for water, which is pure. Every method's barrier is along the path whose top is the lowest found by ωB97M-V, though it may start from a minimum beside that path, and every method's highest free energy is on that same path, which needn't be the lowest by the other methods. These calculations missed their check against measurements. ωB97M-V's barriers are 13 kJ/mol (17%) off on average for molecules in water, and order 49 of 53 clearly different pairs rightly, but its differences are about as far off as the measured ones are large. Against films' etch rates it's 27 kJ/mol (30%) off for Si, Ge and their compounds, and 44 (54%) too low for metals' oxides. It orders only 24 of 35 clear pairs of films rightly, and wrongly makes nitride faster than silica in dilute HF, and Ge slower than Si in H₂O₂."], "members": [{"member": "no further water molecules", "ωB97M-V": 94.5, "PBE0-D3(BJ)": 92.6, "r²SCAN-D4": 83.1, "LC-ωPBE-D3(BJ)": 93.8, "CCSD(T)": 104.2, "ωB97M-V in C-PCM": 97.3}, {"member": "2 further water molecules", "ωB97M-V": 46.2, "PBE0-D3(BJ)": 48.3, "r²SCAN-D4": 36.8, "LC-ωPBE-D3(BJ)": 50.9, "CCSD(T)": 58.1, "ωB97M-V in C-PCM": 56.6}, {"member": "3 further water molecules", "ωB97M-V": 40.9, "PBE0-D3(BJ)": 45.0, "r²SCAN-D4": 37.7, "LC-ωPBE-D3(BJ)": 47.3, "CCSD(T)": 52.0, "ωB97M-V in C-PCM": 51.6}, {"member": "4 further water molecules", "ωB97M-V": 38.6, "PBE0-D3(BJ)": 41.3, "r²SCAN-D4": 32.4, "LC-ωPBE-D3(BJ)": 42.6, "CCSD(T)": 48.7, "ωB97M-V in C-PCM": 49.6}, {"member": "6 further water molecules", "ωB97M-V": 33.9, "PBE0-D3(BJ)": 39.8, "r²SCAN-D4": 32.4, "LC-ωPBE-D3(BJ)": 42.4, "ωB97M-V in C-PCM": 45.6}], "agreement": {"margin": 4.0, "all methods": {"on_each_member's_sign": {"agree": 5, "disagree": 0}, "on_each_pair's_order": {"agree": 7, "disagree": 0, "too_close_to_tell": 3}}, "PBE0-D3(BJ) against ωB97M-V": {"on_each_member's_sign": {"agree": 5, "disagree": 0}, "on_each_pair's_order": {"agree": 7, "disagree": 0, "too_close_to_tell": 3}, "mean_difference": 2.58, "mean_absolute_difference_as_percent_of_the_mean_size": 6.6, "mean_absolute_difference_in_changes_between_members_as_percent_of_their_mean_size": 13.7}, "r²SCAN-D4 against ωB97M-V": {"on_each_member's_sign": {"agree": 5, "disagree": 0}, "on_each_pair's_order": {"agree": 7, "disagree": 0, "too_close_to_tell": 3}, "mean_difference": -6.34, "mean_absolute_difference_as_percent_of_the_mean_size": 12.5, "mean_absolute_difference_in_changes_between_members_as_percent_of_their_mean_size": 20.2}, "LC-ωPBE-D3(BJ) against ωB97M-V": {"on_each_member's_sign": {"agree": 5, "disagree": 0}, "on_each_pair's_order": {"agree": 7, "disagree": 0, "too_close_to_tell": 3}, "mean_difference": 4.58, "mean_absolute_difference_as_percent_of_the_mean_size": 9.6, "mean_absolute_difference_in_changes_between_members_as_percent_of_their_mean_size": 16.1}, "ωB97M-V in C-PCM against ωB97M-V": {"on_each_member's_sign": {"agree": 5, "disagree": 0}, "on_each_pair's_order": {"agree": 8, "disagree": 0, "too_close_to_tell": 2}, "mean_difference": 9.32, "mean_absolute_difference_as_percent_of_the_mean_size": 18.3, "mean_absolute_difference_in_changes_between_members_as_percent_of_their_mean_size": 14.3}, "CCSD(T) against ωB97M-V": {"on_each_member's_sign": {"agree": 4, "disagree": 0}, "on_each_pair's_order": {"agree": 5, "disagree": 0, "too_close_to_tell": 1}, "mean_difference": 10.7, "mean_absolute_difference_as_percent_of_the_mean_size": 19.4, "mean_absolute_difference_in_changes_between_members_as_percent_of_their_mean_size": 4.4}}}]}